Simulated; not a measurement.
{"material": "P-3m1 HfTe₂(0001) on P4₂/mnm SnO₂(110)", "family": "metals on semiconductors and insulators", "design": {"substrate": "SnO2", "film": "HfTe2", "fit": 1}, "method": "One abrupt interface between two stoichiometric slabs in vacuum, at 0 K, with the film strained to the substrate. Indices are on the axes of each space group's standard setting. Each crystal was relaxed beforehand in r²SCAN+rVV10 in VASP. The learned potential PET-MAD ranked its faces and endings, and with D3 chose the arrangement, and but for magnetic metals and some other magnets set the film's thinning and inner displacements and each slab's far face, which DFT holds as they are. r²SCAN+rVV10 in our DFT code (PAW, 480 eV, dipole correction) relaxed up to 6 Å on each side of the interface, and the same atoms of each slab alone, for up to three pairs of endings. The values are those of the pair with the highest work of separation less the cost of its two cuts, which is the potential's less what the bare slabs gain in DFT. Band edges are those of the unstrained bulk crystals in HSE06, plus any spin–orbit shift from r²SCAN in VASP, lined up by the atoms' potentials in each slab's middle, and followed to the interface along any field there.", "check_against_measurements": {"summary": "The barriers were compared with published measurements on 249 pairs, whatever face was measured and with a pair's two barriers related by its measured gap, and were 0.45 eV off for electrons and 0.53 for holes (root mean square), with the largest misses on wide gaps. Their differences between two substrates under one metal beat predicting none, though for electrons only narrowly without the gaps of over 5 eV, but those between two metals on one substrate didn't: they were 0.44 eV off against 0.38, though 70% of those measured at 0.2 eV or more had the right sign. The works were compared with those of 62 pairs, mostly from liquid drops on ceramics or glass and then raised by 28% (the median by which the solid metals' calculated surface energies exceed their liquids' measured surface tensions), and were 0.76 J/m² too high on average, most of all on nitrides, SiC and diamond, and their differences were worse than predicting none (1.04 against 0.54 J/m²). The dipole is unchecked. Where two metals' barriers were calculated to differ by 0.65 eV or more, the measured difference was typically a third of that, so a ranking of metals is the calculation's, and may not hold in real contacts. The 25 electron barriers that were calculated at 0.6 eV or less, with 1.5 eV or more for holes, were 0.5 eV too low on average. About a fifth of the library was added after this comparison: most of its magnets, ordered alloys and semimetals, every crystal of over 24 atoms, and those with Pr, Nd or a noble gas. Eleven electron barriers with those metals, seven of them Cr's, were then 0.77 eV off, or 0.43 without Cr on BN, which was 2.2 eV too low. Three more were stopped unfinished.", "properties": {"electron barrier": {"bar": "missed, with an error in a change of substrate of 0.63 eV, against a bar of 0.40 and 1.31 for predicting no change", "least_change_taken_as_resolved": "0.65 eV"}, "hole barrier": {"bar": "missed, with an error in a change of substrate of 0.80 eV, against a bar of 0.40 and 1.71 for predicting no change", "least_change_taken_as_resolved": "0.8 eV"}}, "failed": {"a barrier's change between two metals on one substrate": "an error of 0.44 eV, against a bar of 0.40 and 0.38 for predicting no change", "work of separation": "an error in a change of 1.04 J/m², against a bar of 0.45 and 0.54 for predicting no change"}}, "known_limit": "Against measurements of liquid metals on crystals with a gap, this method's works of separation did worse than predicting no change. They are those of ideal, clean faces, and can be many times the measured ones, above all on diamond, SiC and nitrides.", "warnings": ["Nothing tests how far the two crystals would react in time, or whether this interface could be grown. Other faces, endings or oxygen contents can give very different values."], "caution": "Some of these results are doubtful; see the notes after them.", "substrate": {"formula": "SnO2", "space_group": "P4_2/mnm", "lattice_lengths_A": [4.752, 4.752, 3.205], "face": "(110)", "cells_in_the_ending": 1, "outer_planes_before_relaxing": "O, Sn₂O₂ at 1.3 Å, O at 2.6 Å", "on_the_relaxed_bare_face": "each element's outermost atom lies at a depth of 0.0 Å for O and 1.2 Å for Sn", "hse06_gap_eV": 2.85, "r2scan_rvv10_gap_without_spin_orbit_coupling_eV": 1.75, "spin_orbit_coupling_included": true, "bare_ionisation_energy_eV": 9.12, "bare_electron_affinity_eV": 6.27}, "film": {"formula": "HfTe2", "space_group": "P-3m1", "lattice_lengths_A": [3.964, 3.964, 6.768], "face": "(0001)", "cells_in_the_ending": 1, "outer_planes_before_relaxing": "Te, Hf at 1.7 Å", "on_the_relaxed_bare_face": "each element's outermost atom lies at a depth of 0.0 Å for Te and 1.8 Å for Hf", "note": "The lattice lengths are the unstrained crystal's, and the bare levels the strained film's.", "bare_work_function_eV": 4.84}, "fit": "8 cells of HfTe₂(0001) on 5 of SnO₂(110), with [1-100] along [1-10], in 107.7 Å² and 228 atoms; the film is strained by +1.1% and −2.1% in the plane and +0.6% along its normal", "values": {"electron_barrier_eV": -0.22, "hole_barrier_eV": 3.08, "work_of_separation_J_per_m2": 0.41, "shortest_distance_across_A": 3.01, "interface_dipole_eV": -1.21}, "standard_errors": {"electron_barrier_eV": 0.22, "hole_barrier_eV": 0.22, "interface_dipole_eV": 0.22}, "definitions": {"electron_barrier_eV": "The substrate's conduction edge less the Fermi level.", "hole_barrier_eV": "The Fermi level less the substrate's valence edge.", "work_of_separation_J_per_m2": "The energy to part the interface into two relaxed slabs, with the film still strained.", "shortest_distance_across_A": "The shortest distance between an atom of the substrate and one of the film.", "interface_dipole_eV": "How far joining raises the film's levels against the substrate's, from where a common vacuum level puts them.", "standard_errors": "Rough allowances for tied endings, a field in a slab, charge in r²SCAN's bands or a semimetal's gap on the k-mesh. They aren't statistical, and leave out the method's own error."}, "search": ["the learned potential PET-MAD, with D3's dispersion, relaxed 32 placings, and has a work of separation of 0.42 J/m² for this one", "SnO₂ ends, before relaxing and in one cell of its face, in O, Sn₂O₂ at 1.3 Å, O at 2.6 Å", "HfTe₂ ends, before relaxing and in one cell of its face, in Te, Hf at 1.7 Å"], "other_endings": [], "bonding": "shortest distance across 3.01 Å (Te–O, the film's atom first); contacts within 1.17 times their covalent radii and 0.7 Å of both atoms' shortest: none", "structure": {"cell_A": [[0.0, 6.72, 0.0], [-16.024, 0.0, 0.0], [0.0, 0.0, 46.08]], "symbols": "O Sn Sn O O O O Sn Sn O O O O Sn Sn O O O O Sn Sn O O O O Sn Sn O O O O Sn Sn O O O O Sn Sn O O O O Sn Sn O O O O Sn Sn O O O O Sn Sn O O O O Sn Sn O O O O Sn Sn O O O O Sn Sn O O O O Sn Sn O O O O Sn Sn O O O O Sn Sn O O O O Sn Sn O O O O Sn Sn O O O O Sn Sn O O O O Sn Sn O O O O Sn Sn O O O O Sn Sn O O O O Sn Sn O O O O Sn Sn O O O O Sn Sn O O O O Sn Sn O O O O Sn Sn O O O O Sn Sn O O O O Sn Sn O O O O Sn Sn O O O Te Hf Te Te Hf Te Te Hf Te Te Hf Te Te Hf Te Te Hf Te Te Hf Te Te Hf Te Te Hf Te Te Hf Te Te Hf Te Te Hf Te Te Hf Te Te Hf Te Te Hf Te Te Hf Te", "substrate_atoms": 180, "positions_from_the_learned_potential_A": [[-12.82, 0.0, 6.86], [-12.82, 3.36, 8.3], [-11.22, 6.72, 8.03], [-11.22, 2.11, 8.04], [-11.22, 4.6, 8.03], [-12.82, 6.72, 9.48], [-12.82, 3.36, 10.29], [-12.82, 6.72, 11.52], [-11.22, 3.36, 11.61], [-11.22, 5.4, 11.57], [-11.22, 1.31, 11.57], [-12.82, 3.36, 12.87], [-12.82, 0.0, 13.62], [-12.82, 3.36, 14.92], [-11.22, 0.0, 14.92], [-11.22, 2.05, 14.92], [-11.22, 4.67, 14.92], [-12.82, 0.0, 16.23], [-12.82, 3.36, 16.98], [-12.82, 0.0, 18.28], [-11.22, 3.36, 18.28], [-11.22, 5.41, 18.28], [-11.22, 1.31, 18.28], [-12.82, 3.36, 19.59], [-12.82, 0.0, 20.34], [-12.82, 3.36, 21.66], [-11.22, 6.72, 21.58], [-11.22, 2.05, 21.66], [-11.21, 4.67, 21.65], [-12.82, 6.71, 22.91], [-12.82, 3.4, 23.72], [-12.82, 6.72, 24.89], [-11.21, 3.36, 25.13], [-11.22, 5.48, 25.22], [-11.22, 1.25, 25.16], [-12.82, 3.31, 26.33], [-9.62, 0.0, 6.86], [-9.62, 3.36, 8.3], [-8.01, 6.72, 8.03], [-8.01, 2.11, 8.04], [-8.01, 4.6, 8.03], [-9.61, 6.72, 9.48], [-9.62, 3.36, 10.29], [-9.61, 6.72, 11.52], [-8.01, 3.36, 11.61], [-8.01, 5.4, 11.57], [-8.01, 1.31, 11.57], [-9.61, 3.36, 12.87], [-9.61, 0.0, 13.62], [-9.61, 3.36, 14.92], [-8.01, 0.0, 14.92], [-8.01, 2.05, 14.92], [-8.01, 4.67, 14.92], [-9.61, 0.0, 16.23], [-9.61, 3.36, 16.98], [-9.61, 0.0, 18.28], [-8.01, 3.36, 18.28], [-8.01, 5.41, 18.28], [-8.01, 1.31, 18.28], [-9.61, 3.36, 19.59], [-9.61, 0.0, 20.34], [-9.61, 3.36, 21.66], [-8.01, 6.72, 21.59], [-8.01, 2.04, 21.66], [-8.01, 4.67, 21.65], [-9.61, 6.72, 22.92], [-9.61, 3.37, 23.73], [-9.61, 0.01, 24.9], [-8.01, 3.37, 25.15], [-8.01, 5.49, 25.18], [-8.01, 1.26, 25.2], [-9.62, 3.37, 26.34], [-6.41, 0.0, 6.86], [-6.41, 3.36, 8.3], [-4.81, 6.72, 8.03], [-4.81, 2.11, 8.04], [-4.81, 4.6, 8.03], [-6.41, 6.72, 9.48], [-6.41, 3.36, 10.29], [-6.41, 6.72, 11.52], [-4.81, 3.36, 11.61], [-4.81, 5.4, 11.57], [-4.81, 1.31, 11.57], [-6.41, 3.36, 12.87], [-6.41, 0.0, 13.62], [-6.41, 3.36, 14.92], [-4.81, 0.0, 14.92], [-4.81, 2.05, 14.92], [-4.81, 4.67, 14.92], [-6.41, 0.0, 16.23], [-6.41, 3.36, 16.98], [-6.41, 0.0, 18.28], [-4.81, 3.36, 18.28], [-4.81, 5.41, 18.28], [-4.81, 1.31, 18.28], [-6.41, 3.36, 19.59], [-6.41, 0.0, 20.34], [-6.41, 3.36, 21.67], [-4.81, 6.72, 21.59], [-4.81, 2.04, 21.66], [-4.81, 4.67, 21.66], [-6.41, 0.0, 22.92], [-6.41, 3.35, 23.74], [-6.41, 0.01, 24.91], [-4.81, 3.37, 25.15], [-4.8, 5.49, 25.18], [-4.81, 1.26, 25.21], [-6.41, 3.42, 26.35], [-3.21, 0.0, 6.86], [-3.21, 3.36, 8.3], [-1.6, 6.72, 8.03], [-1.6, 2.11, 8.04], [-1.6, 4.6, 8.03], [-3.2, 6.72, 9.48], [-3.21, 3.36, 10.29], [-3.2, 6.72, 11.52], [-1.6, 3.36, 11.61], [-1.6, 5.4, 11.57], [-1.6, 1.31, 11.57], [-3.2, 3.36, 12.87], [-3.2, 0.0, 13.62], [-3.2, 3.36, 14.92], [-1.6, 0.0, 14.92], [-1.6, 2.05, 14.92], [-1.6, 4.67, 14.92], [-3.2, 0.0, 16.23], [-3.2, 3.36, 16.98], [-3.2, 0.0, 18.28], [-1.6, 3.36, 18.28], [-1.6, 5.41, 18.28], [-1.6, 1.31, 18.28], [-3.2, 3.36, 19.59], [-3.2, 0.0, 20.34], [-3.21, 3.36, 21.66], [-1.6, 6.72, 21.58], [-1.6, 2.05, 21.66], [-1.61, 4.68, 21.65], [-3.21, 6.72, 22.92], [-3.21, 3.37, 23.73], [-3.2, 0.01, 24.9], [-1.6, 3.36, 25.14], [-1.6, 5.48, 25.22], [-1.6, 1.25, 25.16], [-3.2, 3.37, 26.34], [-0.0, 0.0, 6.86], [-0.0, 3.36, 8.3], [-14.42, 6.72, 8.03], [-14.42, 2.11, 8.04], [-14.42, 4.6, 8.03], [-16.02, 6.72, 9.48], [-0.0, 3.36, 10.29], [-0.0, 6.72, 11.52], [-14.42, 3.36, 11.61], [-14.42, 5.4, 11.57], [-14.42, 1.31, 11.57], [0.0, 3.36, 12.87], [0.0, 0.0, 13.62], [0.0, 3.36, 14.92], [-14.42, 0.0, 14.92], [-14.42, 2.05, 14.92], [-14.42, 4.67, 14.92], [0.0, 0.0, 16.23], [0.0, 3.36, 16.98], [0.0, 0.0, 18.28], [-14.42, 3.36, 18.28], [-14.42, 5.41, 18.28], [-14.42, 1.31, 18.28], [0.0, 3.36, 19.59], [0.0, 0.0, 20.34], [-0.0, 3.37, 21.66], [-14.42, 0.0, 21.58], [-14.42, 2.05, 21.67], [-14.42, 4.68, 21.64], [-0.0, 6.71, 22.91], [-16.02, 3.39, 23.72], [-16.02, 6.72, 24.9], [-14.42, 3.36, 25.13], [-14.42, 5.48, 25.24], [-14.42, 1.24, 25.13], [-16.02, 3.3, 26.33], [-0.4, 0.28, 39.22], [-14.42, 5.89, 37.45], [-14.42, 1.44, 35.69], [-0.42, 0.36, 32.4], [-14.43, 5.98, 30.61], [-14.44, 1.54, 28.86], [-4.41, 0.28, 39.22], [-2.4, 5.89, 37.45], [-2.41, 1.44, 35.69], [-4.42, 0.35, 32.4], [-2.42, 5.96, 30.62], [-2.42, 1.52, 28.86], [-2.4, 3.64, 39.22], [-0.4, 2.53, 37.45], [-0.4, 4.8, 35.69], [-2.42, 3.7, 32.39], [-0.42, 2.61, 30.62], [-0.42, 4.87, 28.88], [-8.41, 0.28, 39.22], [-6.41, 5.89, 37.45], [-6.41, 1.44, 35.69], [-8.42, 0.35, 32.4], [-6.42, 5.95, 30.63], [-6.42, 1.5, 28.87], [-6.41, 3.64, 39.22], [-4.41, 2.53, 37.45], [-4.41, 4.8, 35.69], [-6.42, 3.69, 32.4], [-4.42, 2.6, 30.61], [-4.42, 4.85, 28.87], [-12.42, 0.28, 39.22], [-10.42, 5.89, 37.45], [-10.42, 1.44, 35.69], [-12.43, 0.36, 32.4], [-10.42, 5.96, 30.62], [-10.43, 1.52, 28.86], [-10.41, 3.64, 39.22], [-8.41, 2.53, 37.45], [-8.41, 4.8, 35.69], [-10.42, 3.7, 32.39], [-8.42, 2.6, 30.61], [-8.42, 4.85, 28.87], [-14.42, 3.64, 39.22], [-12.42, 2.53, 37.45], [-12.42, 4.8, 35.69], [-14.43, 3.72, 32.38], [-12.43, 2.61, 30.62], [-12.42, 4.87, 28.88]], "relaxed_positions_A": [[-12.82, 0.0, 6.86], [-12.82, 3.36, 8.3], [-11.22, 6.72, 8.03], [-11.22, 2.11, 8.04], [-11.22, 4.6, 8.03], [-12.82, 6.72, 9.48], [-12.82, 3.36, 10.29], [-12.82, 6.72, 11.52], [-11.22, 3.36, 11.61], [-11.22, 5.4, 11.57], [-11.22, 1.31, 11.57], [-12.82, 3.36, 12.87], [-12.82, 0.0, 13.62], [-12.82, 3.36, 14.92], [-11.22, 0.0, 14.92], [-11.22, 2.05, 14.92], [-11.22, 4.67, 14.92], [-12.82, 0.0, 16.23], [-12.82, 3.36, 16.98], [-12.82, 0.0, 18.28], [-11.22, 3.36, 18.28], [-11.22, 5.41, 18.28], [-11.22, 1.31, 18.28], [-12.82, 3.36, 19.59], [-12.82, 0.0, 20.34], [-12.82, 3.36, 21.67], [-11.22, 6.72, 21.6], [-11.22, 2.04, 21.65], [-11.21, 4.68, 21.64], [-12.82, 6.7, 22.92], [-12.82, 3.39, 23.72], [-12.82, 6.72, 24.91], [-11.22, 3.36, 25.14], [-11.22, 5.47, 25.19], [-11.22, 1.26, 25.13], [-12.82, 3.3, 26.33], [-9.62, 0.0, 6.86], [-9.62, 3.36, 8.3], [-8.01, 6.72, 8.03], [-8.01, 2.11, 8.04], [-8.01, 4.6, 8.03], [-9.61, 6.72, 9.48], [-9.62, 3.36, 10.29], [-9.61, 6.72, 11.52], [-8.01, 3.36, 11.61], [-8.01, 5.4, 11.57], [-8.01, 1.31, 11.57], [-9.61, 3.36, 12.87], [-9.61, 0.0, 13.62], [-9.61, 3.36, 14.92], [-8.01, 0.0, 14.92], [-8.01, 2.05, 14.92], [-8.01, 4.67, 14.92], [-9.61, 0.0, 16.23], [-9.61, 3.36, 16.98], [-9.61, 0.0, 18.28], [-8.01, 3.36, 18.28], [-8.01, 5.41, 18.28], [-8.01, 1.31, 18.28], [-9.61, 3.36, 19.59], [-9.61, 0.0, 20.34], [-9.61, 3.36, 21.67], [-8.01, 6.72, 21.6], [-8.01, 2.04, 21.65], [-8.01, 4.68, 21.65], [-9.61, 6.72, 22.93], [-9.61, 3.37, 23.72], [-9.62, 0.01, 24.92], [-8.01, 3.37, 25.15], [-8.01, 5.48, 25.15], [-8.01, 1.26, 25.18], [-9.62, 3.37, 26.34], [-6.41, 0.0, 6.86], [-6.41, 3.36, 8.3], [-4.81, 6.72, 8.03], [-4.81, 2.11, 8.04], [-4.81, 4.6, 8.03], [-6.41, 6.72, 9.48], [-6.41, 3.36, 10.29], [-6.41, 6.72, 11.52], [-4.81, 3.36, 11.61], [-4.81, 5.4, 11.57], [-4.81, 1.31, 11.57], [-6.41, 3.36, 12.87], [-6.41, 0.0, 13.62], [-6.41, 3.36, 14.92], [-4.81, 0.0, 14.92], [-4.81, 2.05, 14.92], [-4.81, 4.67, 14.92], [-6.41, 0.0, 16.23], [-6.41, 3.36, 16.98], [-6.41, 0.0, 18.28], [-4.81, 3.36, 18.28], [-4.81, 5.41, 18.28], [-4.81, 1.31, 18.28], [-6.41, 3.36, 19.59], [-6.41, 0.0, 20.34], [-6.41, 3.36, 21.68], [-4.81, 6.72, 21.6], [-4.81, 2.04, 21.65], [-4.81, 4.68, 21.65], [-6.41, 0.01, 22.93], [-6.41, 3.35, 23.73], [-6.41, 0.01, 24.92], [-4.81, 3.37, 25.15], [-4.81, 5.48, 25.15], [-4.8, 1.26, 25.19], [-6.41, 3.41, 26.35], [-3.21, 0.0, 6.86], [-3.21, 3.36, 8.3], [-1.6, 6.72, 8.03], [-1.6, 2.11, 8.04], [-1.6, 4.6, 8.03], [-3.2, 6.72, 9.48], [-3.21, 3.36, 10.29], [-3.2, 6.72, 11.52], [-1.6, 3.36, 11.61], [-1.6, 5.4, 11.57], [-1.6, 1.31, 11.57], [-3.2, 3.36, 12.87], [-3.2, 0.0, 13.62], [-3.2, 3.36, 14.92], [-1.6, 0.0, 14.92], [-1.6, 2.05, 14.92], [-1.6, 4.67, 14.92], [-3.2, 0.0, 16.23], [-3.2, 3.36, 16.98], [-3.2, 0.0, 18.28], [-1.6, 3.36, 18.28], [-1.6, 5.41, 18.28], [-1.6, 1.31, 18.28], [-3.2, 3.36, 19.59], [-3.2, 0.0, 20.34], [-3.21, 3.36, 21.67], [-1.6, 6.72, 21.6], [-1.6, 2.04, 21.65], [-1.61, 4.68, 21.64], [-3.21, 6.72, 22.93], [-3.21, 3.37, 23.72], [-3.2, 0.01, 24.92], [-1.6, 3.36, 25.14], [-1.6, 5.47, 25.19], [-1.6, 1.26, 25.13], [-3.2, 3.37, 26.34], [-0.0, 0.0, 6.86], [-0.0, 3.36, 8.3], [-14.42, 6.72, 8.03], [-14.42, 2.11, 8.04], [-14.42, 4.6, 8.03], [-16.02, 6.72, 9.48], [-0.0, 3.36, 10.29], [-0.0, 6.72, 11.52], [-14.42, 3.36, 11.61], [-14.42, 5.4, 11.57], [-14.42, 1.31, 11.57], [0.0, 3.36, 12.87], [0.0, 0.0, 13.62], [0.0, 3.36, 14.92], [-14.42, 0.0, 14.92], [-14.42, 2.05, 14.92], [-14.42, 4.67, 14.92], [0.0, 0.0, 16.23], [0.0, 3.36, 16.98], [0.0, 0.0, 18.28], [-14.42, 3.36, 18.28], [-14.42, 5.41, 18.28], [-14.42, 1.31, 18.28], [0.0, 3.36, 19.59], [0.0, 0.0, 20.34], [-0.0, 3.36, 21.67], [-14.42, 0.0, 21.6], [-14.42, 2.04, 21.65], [-14.42, 4.68, 21.63], [-0.0, 6.7, 22.92], [-16.02, 3.39, 23.72], [-16.02, 6.72, 24.91], [-14.42, 3.35, 25.13], [-14.42, 5.47, 25.21], [-14.42, 1.25, 25.1], [-16.02, 3.3, 26.33], [-0.41, 0.28, 39.15], [-14.43, 5.89, 37.38], [-14.44, 1.44, 35.62], [-0.41, 0.36, 32.36], [-14.43, 5.97, 30.6], [-14.43, 1.52, 28.83], [-4.42, 0.28, 39.15], [-2.42, 5.89, 37.38], [-2.42, 1.44, 35.62], [-4.42, 0.35, 32.37], [-2.42, 5.96, 30.61], [-2.43, 1.5, 28.82], [-2.41, 3.64, 39.15], [-0.41, 2.53, 37.38], [-0.41, 4.8, 35.62], [-2.42, 3.69, 32.35], [-0.42, 2.61, 30.58], [-0.42, 4.88, 28.85], [-8.42, 0.28, 39.15], [-6.42, 5.89, 37.38], [-6.42, 1.44, 35.62], [-8.43, 0.35, 32.37], [-6.42, 5.95, 30.62], [-6.42, 1.49, 28.82], [-6.42, 3.64, 39.15], [-4.42, 2.53, 37.38], [-4.42, 4.8, 35.62], [-6.42, 3.68, 32.36], [-4.43, 2.59, 30.58], [-4.43, 4.86, 28.86], [-12.43, 0.28, 39.15], [-10.43, 5.89, 37.38], [-10.43, 1.44, 35.62], [-12.43, 0.36, 32.36], [-10.42, 5.96, 30.61], [-10.42, 1.5, 28.82], [-10.43, 3.64, 39.15], [-8.42, 2.53, 37.38], [-8.43, 4.8, 35.62], [-10.43, 3.69, 32.35], [-8.42, 2.59, 30.58], [-8.42, 4.86, 28.86], [-14.43, 3.64, 39.15], [-12.43, 2.53, 37.38], [-12.43, 4.8, 35.62], [-14.43, 3.7, 32.34], [-12.43, 2.61, 30.58], [-12.42, 4.88, 28.85]], "largest_force_eV_per_A": 0.014}, "notes_on_the_results": {"warnings": ["The Fermi level has reached r²SCAN's own conduction band, whose carriers hold it back, so the barriers are less sure. The edges are read just behind the relaxed atoms.", "A negative barrier's size isn't reliable, since the edges were corrected after the charge had settled, and the k-mesh misses the band's extremum. It means that there is little or no barrier, and that the other is about the gap.", "HfTe₂ has few states at its Fermi level, which its faces, strain or doping can therefore move, and it's calculated without spin–orbit coupling."]}, "run_times": ["structure search with the learned potential PET-MAD and D3 (228 atoms): 724 s on 16 vCPUs (AMD EPYC).", "r²SCAN+rVV10 potentials and edges of a bulk crystal in our DFT code (6 atoms): 6 s on 16 vCPUs (Intel Xeon).", "HSE06 band edges of a bulk crystal in our DFT code (6 atoms): 5 s on 16 vCPUs (AMD EPYC).", "r²SCAN+rVV10 relaxation of a slab in our DFT code, 3 runs (48 to 228 atoms): 79 to 2,154 s each on 16 vCPUs (Intel Xeon).", "r²SCAN+rVV10 single point of a slab in our DFT code (228 atoms): 736 s on 60 vCPUs (Intel Xeon).", "r²SCAN+rVV10 single point of a slab in our DFT code, 2 runs (48 to 180 atoms): 69 to 489 s each on 16 vCPUs (AMD EPYC, Intel Xeon)."]}